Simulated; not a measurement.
{"material": "P6₃mc ZnO(11-20) on P4/nmm SnO(001)", "family": "junctions of semiconductors and insulators", "design": {"substrate": "SnO", "film": "ZnO", "fit": 1}, "method": "One abrupt interface between two stoichiometric slabs in vacuum, at 0 K, with the film strained to the substrate. Indices are on the axes of each space group's standard setting. Each crystal was relaxed beforehand in r²SCAN+rVV10 in VASP. The learned potential PET-MAD ranked its faces and endings, and with D3 chose the arrangement, and but for magnetic metals and some other magnets set the film's thinning and inner displacements and each slab's far face, which DFT holds as they are. r²SCAN+rVV10 in our DFT code (PAW, 480 eV, dipole correction) relaxed up to 6 Å on each side of the interface, and the same atoms of each slab alone, for up to three pairs of endings. The values are those of the pair with the highest work of separation less the cost of its two cuts, which is the potential's less what the bare slabs gain in DFT. Band edges are those of the unstrained bulk crystals in HSE06, plus any spin–orbit shift from r²SCAN in VASP, lined up by the atoms' potentials in each slab's middle, and followed to the interface along any field there.", "check_against_measurements": {"summary": "The valence offsets were compared with published measurements on 103 pairs, whatever face was measured, and the conduction offsets on 40, many of them derived from measured gaps. They were 0.91 and 0.93 eV off (root mean square). Half of the valence offsets were within 0.38 eV, but 19 missed by over 1 eV, and the worst by 3.9 eV. Sorted afterwards, those with a face that is said to be made neutral by a partly filled plane, or with a warning of a field, did no better than predicting no change, and those with a gap of over 6 eV were about 1.2 eV off. The work and the dipole are unchecked. About a fifth of the library was added after this comparison: most of its magnets, ordered alloys and semimetals, every crystal of over 24 atoms, and those with Pr, Nd or a noble gas.", "properties": {"valence offset": {"bar": "missed, with a mean error in a change of 0.92 eV, against a bar of 0.35 and 1.76 for predicting no change", "least_change_taken_as_resolved": "0.95 eV"}, "conduction offset": {"bar": "missed, with a mean error in a change of 0.70 eV, against a bar of 0.35 and 1.42 for predicting no change", "least_change_taken_as_resolved": "0.95 eV"}}}, "warnings": ["Nothing tests how far the two crystals would react in time, or whether this interface could be grown. Other faces, endings or oxygen contents can give very different values."], "caution": "Some of these results are doubtful; see the notes after them.", "substrate": {"formula": "SnO", "space_group": "P4/nmm", "lattice_lengths_A": [3.797, 3.797, 4.771], "face": "(001)", "cells_in_the_ending": 1, "outer_planes_before_relaxing": "Sn, O₂ at 1.2 Å, Sn at 2.3 Å", "on_the_relaxed_bare_face": "each element's outermost atom lies at a depth of 0.0 Å for Sn and 1.2 Å for O", "hse06_gap_eV": 0.24, "r2scan_rvv10_gap_without_spin_orbit_coupling_eV": -0.01, "spin_orbit_coupling_included": true, "bare_ionisation_energy_eV": 4.37, "bare_electron_affinity_eV": 4.13}, "film": {"formula": "ZnO", "space_group": "P6_3mc", "lattice_lengths_A": [3.232, 3.232, 5.202], "face": "(11-20)", "cells_in_the_ending": 1, "outer_planes_before_relaxing": "Zn₂O₂, Zn₂O₂ at 1.6 Å", "on_the_relaxed_bare_face": "each element's outermost atom lies at a depth of 0.0 Å for O and 0.2 Å for Zn", "note": "The lattice lengths are the unstrained crystal's, and the bare levels the strained film's.", "hse06_gap_eV": 2.52, "r2scan_rvv10_gap_without_spin_orbit_coupling_eV": 1.19, "spin_orbit_coupling_included": true, "bare_ionisation_energy_eV": 7.17, "bare_electron_affinity_eV": 4.65}, "fit": "1 cell of ZnO(11-20) on 2 of SnO(001), with [1-100] along [110], in 28.8 Å² and 96 atoms; the film is strained by +3.2% and −4.1% in the plane and +0.8% along its normal", "values": {"valence_offset_eV": -1.64, "conduction_offset_eV": 0.64, "work_of_separation_J_per_m2": 0.76, "shortest_distance_across_A": 2.74, "interface_dipole_eV": 1.16, "alignment": "straddling (type I), with the lower conduction edge in SnO and the higher valence edge in SnO"}, "standard_errors": {}, "definitions": {"valence_offset_eV": "The film's valence edge less the substrate's.", "conduction_offset_eV": "The film's conduction edge less the substrate's.", "work_of_separation_J_per_m2": "The energy to part the interface into two relaxed slabs, with the film still strained.", "shortest_distance_across_A": "The shortest distance between an atom of the substrate and one of the film.", "interface_dipole_eV": "How far joining raises the film's levels against the substrate's, from where a common vacuum level puts them."}, "search": ["the learned potential PET-MAD, with D3's dispersion, relaxed 32 placings, and has a work of separation of 0.74 J/m² for this one", "SnO ends, before relaxing and in one cell of its face, in Sn, O₂ at 1.2 Å, Sn at 2.3 Å", "ZnO ends, before relaxing and in one cell of its face, in Zn₂O₂, Zn₂O₂ at 1.6 Å"], "other_endings": [], "bonding": "shortest distance across 2.74 Å (Zn–Sn, the film's atom first); contacts within 1.17 times their covalent radii and 0.7 Å of both atoms' shortest: Zn–Sn 6.9 per nm² at 2.74 Å", "structure": {"cell_A": [[3.797, 3.797, 0.0], [-3.797, 3.797, 0.0], [0.0, 0.0, 60.48]], "symbols": "Sn O O Sn Sn O O Sn Sn O O Sn Sn O O Sn Sn O O Sn Sn O O Sn Sn O O Sn Sn O O Sn Sn O O Sn Sn O O Sn Zn Zn O O Zn Zn O O Zn Zn O O Zn Zn O O Zn Zn O O Zn Zn O O Zn Zn O O Zn Zn O O Zn Zn O O Zn Zn O O Zn Zn O O Zn Zn O O Zn Zn O O Zn Zn O O", "substrate_atoms": 40, "positions_from_the_learned_potential_A": [[-0.0, 1.9, 7.67], [3.79, 3.8, 8.83], [1.89, 1.9, 8.83], [-1.9, 3.8, 9.99], [0.0, 1.9, 12.58], [0.0, 0.0, 13.73], [1.9, 1.9, 13.73], [-1.9, 3.8, 14.88], [0.0, 1.9, 17.35], [0.0, 0.0, 18.5], [1.9, 1.9, 18.5], [-1.9, 3.8, 19.65], [0.0, 1.9, 22.12], [0.0, 0.0, 23.27], [1.9, 1.9, 23.27], [-1.9, 3.8, 24.42], [-0.01, 1.88, 27.07], [3.79, 3.8, 28.25], [1.9, 1.91, 28.19], [-1.85, 3.8, 29.36], [-0.0, 5.7, 7.67], [-0.01, 3.8, 8.83], [1.89, 5.7, 8.83], [1.89, 3.8, 9.99], [-0.0, 5.7, 12.58], [0.0, 3.8, 13.73], [-1.9, 1.9, 13.73], [1.9, 3.8, 14.88], [-0.0, 5.7, 17.35], [0.0, 3.8, 18.5], [-1.9, 1.9, 18.5], [1.9, 3.8, 19.65], [-0.0, 5.7, 22.12], [0.0, 3.8, 23.27], [-1.9, 1.9, 23.27], [1.9, 3.8, 24.42], [0.02, 5.71, 27.07], [-0.01, 3.79, 28.19], [-1.9, 1.9, 28.24], [1.89, 3.75, 29.36], [-1.19, 5.93, 52.57], [-0.24, 3.07, 52.57], [1.53, 3.62, 52.81], [-1.73, 4.15, 52.81], [-2.84, 4.04, 51.22], [1.64, 4.73, 51.22], [-0.37, 1.71, 51.18], [0.17, 6.05, 51.18], [-0.93, 5.97, 49.53], [-0.29, 2.81, 49.53], [1.51, 3.61, 49.57], [-1.72, 4.17, 49.56], [-2.8, 4.08, 47.93], [1.6, 4.69, 47.93], [-0.39, 1.69, 47.93], [0.2, 6.08, 47.93], [-0.9, 5.98, 46.3], [-0.3, 2.79, 46.3], [1.51, 3.59, 46.3], [-1.7, 4.18, 46.3], [-2.8, 4.08, 44.67], [1.6, 4.69, 44.67], [-0.39, 1.69, 44.67], [0.2, 6.08, 44.67], [-0.9, 5.98, 43.04], [-0.3, 2.79, 43.04], [1.51, 3.59, 43.04], [-1.7, 4.18, 43.04], [-2.8, 4.08, 41.41], [1.6, 4.69, 41.42], [-0.39, 1.69, 41.42], [0.2, 6.08, 41.41], [-0.9, 5.98, 39.79], [-0.3, 2.79, 39.79], [1.51, 3.59, 39.79], [-1.7, 4.18, 39.79], [-2.8, 4.08, 38.16], [1.6, 4.69, 38.16], [-0.39, 1.69, 38.16], [0.2, 6.08, 38.16], [-0.9, 5.97, 36.53], [-0.29, 2.79, 36.53], [1.51, 3.59, 36.54], [-1.7, 4.17, 36.54], [-2.82, 4.07, 34.93], [1.61, 4.7, 34.93], [-0.38, 1.7, 34.9], [0.18, 6.07, 34.9], [-0.92, 5.95, 33.25], [-0.27, 2.81, 33.25], [1.53, 3.6, 33.31], [-1.71, 4.16, 33.31], [-2.96, 4.05, 31.82], [1.63, 4.85, 31.83], [-0.36, 1.71, 31.65], [0.17, 6.05, 31.64]], "relaxed_positions_A": [[-0.0, 1.9, 7.67], [3.79, 3.8, 8.83], [1.89, 1.9, 8.83], [-1.9, 3.8, 9.99], [0.0, 1.9, 12.58], [0.0, 0.0, 13.73], [1.9, 1.9, 13.73], [-1.9, 3.8, 14.88], [0.0, 1.9, 17.35], [0.0, 0.0, 18.5], [1.9, 1.9, 18.5], [-1.9, 3.8, 19.65], [0.0, 1.9, 22.12], [0.0, 0.0, 23.27], [1.9, 1.9, 23.27], [-1.9, 3.8, 24.42], [-0.01, 1.87, 27.02], [3.79, 3.79, 28.2], [1.91, 1.89, 28.14], [-1.84, 3.79, 29.32], [-0.0, 5.7, 7.67], [-0.01, 3.8, 8.83], [1.89, 5.7, 8.83], [1.89, 3.8, 9.99], [0.0, 5.7, 12.58], [0.0, 3.8, 13.73], [-1.9, 1.9, 13.73], [1.9, 3.8, 14.88], [0.0, 5.7, 17.35], [0.0, 3.8, 18.5], [-1.9, 1.9, 18.5], [1.9, 3.8, 19.65], [0.0, 5.7, 22.12], [0.0, 3.8, 23.27], [-1.9, 1.9, 23.27], [1.9, 3.8, 24.42], [0.02, 5.7, 27.02], [0.0, 3.79, 28.14], [-1.89, 1.9, 28.2], [1.9, 3.74, 29.32], [-1.19, 5.94, 52.56], [-0.25, 3.08, 52.55], [1.53, 3.62, 52.79], [-1.73, 4.16, 52.79], [-2.85, 4.05, 51.2], [1.63, 4.74, 51.2], [-0.37, 1.72, 51.16], [0.17, 6.06, 51.16], [-0.93, 5.98, 49.52], [-0.29, 2.82, 49.52], [1.51, 3.61, 49.55], [-1.73, 4.18, 49.55], [-2.81, 4.08, 47.92], [1.6, 4.69, 47.92], [-0.4, 1.7, 47.92], [0.19, 6.08, 47.92], [-0.91, 5.98, 46.29], [-0.3, 2.79, 46.29], [1.5, 3.59, 46.29], [-1.71, 4.18, 46.29], [-2.81, 4.08, 44.66], [1.6, 4.69, 44.66], [-0.4, 1.7, 44.66], [0.19, 6.08, 44.66], [-0.91, 5.98, 43.03], [-0.3, 2.79, 43.03], [1.5, 3.59, 43.03], [-1.71, 4.18, 43.03], [-2.81, 4.08, 41.4], [1.6, 4.69, 41.4], [-0.4, 1.7, 41.4], [0.19, 6.08, 41.4], [-0.91, 5.98, 39.77], [-0.3, 2.79, 39.77], [1.5, 3.59, 39.77], [-1.71, 4.18, 39.77], [-2.81, 4.08, 38.14], [1.6, 4.69, 38.14], [-0.4, 1.7, 38.14], [0.19, 6.08, 38.14], [-0.91, 5.98, 36.51], [-0.29, 2.8, 36.52], [1.51, 3.59, 36.52], [-1.7, 4.18, 36.52], [-2.82, 4.08, 34.92], [1.61, 4.71, 34.92], [-0.39, 1.71, 34.88], [0.18, 6.07, 34.88], [-0.92, 5.96, 33.23], [-0.27, 2.81, 33.23], [1.52, 3.6, 33.29], [-1.71, 4.16, 33.29], [-2.97, 4.05, 31.8], [1.63, 4.85, 31.8], [-0.36, 1.72, 31.62], [0.17, 6.05, 31.62]], "largest_force_eV_per_A": 0.025}, "notes_on_the_results": {"warnings": ["r²SCAN all but closes SnO's gap, so its edges are less sure."]}, "run_times": ["structure search with the learned potential PET-MAD and D3 (96 atoms): 125 s on 16 vCPUs (AMD EPYC).", "r²SCAN+rVV10 potentials and edges of a bulk crystal in our DFT code, 2 runs (4 atoms): 4 to 7 s each on 16 vCPUs (AMD EPYC, Intel Xeon).", "HSE06 band edges of a bulk crystal in our DFT code, 2 runs (4 atoms): 8 to 13 s each on 16 vCPUs (AMD EPYC, Intel Xeon).", "r²SCAN+rVV10 relaxation of a slab in our DFT code, 3 runs (40 to 96 atoms): 25 to 118 s each on 16 vCPUs (AMD EPYC).", "r²SCAN+rVV10 single point of a slab in our DFT code, 3 runs (40 to 96 atoms): 14 to 61 s each on 16 vCPUs (AMD EPYC)."]}